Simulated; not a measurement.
{"series": "The size of an interstitial P in crystals with a gap, at the charge -1", "what_changes": "the host", "about": "These values are gathered from the members' own records, and the series may have further members that aren't given here. A pair of members is compared in the methods that have both. The methods disagree on it if two put it in opposite orders, each by more than any stated margin, and it's otherwise too close to tell if one is within that margin. Signs are counted likewise. A percentage is null where the mean size is within the margin. Agreement between methods doesn't show that they're right.", "quantities": [{"quantity": "the relaxation volume with the Fermi level tied to the valence band's edge, in Å³", "methods_and_checks": ["Plane-wave PAW DFT, from supercells' stresses, with each method on its own lattice. Against measurements, and as a share of their mean size, HSE06 missed the volumes of 12 dopants in Si, Ge, GaAs and diamond by 20% on average, the pressure shifts of 16 levels in Si, Ge, GaAs and InP by 19%, and the traceless dipoles of 6 defects in Si and diamond by 26%, with every clear sign right. Most of those levels' shifts are largely the band's own. No other host was checked, and so no oxide or nitride."], "members": [{"member": "zinc-blende GaP", "HSE06": 22.0, "DD-r²SCAN": 22.7, "r²SCAN": 22.8}, {"member": "zinc-blende InP", "HSE06": 23.0, "DD-r²SCAN": 23.5, "r²SCAN": 23.8}], "agreement": {"margin": 0.7, "all methods": {"on_each_member's_sign": {"agree": 2, "disagree": 0}, "on_each_pair's_order": {"agree": 1, "disagree": 0}}, "DD-r²SCAN against HSE06": {"on_each_member's_sign": {"agree": 2, "disagree": 0}, "on_each_pair's_order": {"agree": 1, "disagree": 0}, "mean_difference": 0.6, "mean_absolute_difference_as_percent_of_the_mean_size": 2.7, "mean_absolute_difference_in_changes_between_members_as_percent_of_their_mean_size": 20.0}, "r²SCAN against HSE06": {"on_each_member's_sign": {"agree": 2, "disagree": 0}, "on_each_pair's_order": {"agree": 1, "disagree": 0}, "mean_difference": 0.8, "mean_absolute_difference_as_percent_of_the_mean_size": 3.6, "mean_absolute_difference_in_changes_between_members_as_percent_of_their_mean_size": 0.0}}}]}